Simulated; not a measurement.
{"formula": "CmSeI", "space_group": "Pmmn", "property": "magnetic ground state among collinear orders", "method": {"name": "r²SCAN+rVV10", "program": "dft", "known_error": "On compounds of Ce, Yb and the actinides in our tests, it told rightly whether a magnet has a net moment or is an antiferromagnet in 29 of 41, and gave moments to 30 of 43 that have no magnetic order."}, "notes": ["The moments are spins alone, and a site's is that within a sphere whose radius is about 0.4 of its atom's shortest bond.", "The values with spin–orbit coupling rest on a further run, with no atom moved and the spins started along c. All the others leave it out.", "Nearly all the compounds of Cm from which the hull is built are copies of like elements' compounds, so a missing competing phase is likelier than usual.", "The gap in r²SCAN+rVV10 is typically 20 to 30% too narrow, by our tests.", "With spin–orbit coupling a gap in r²SCAN+rVV10 is usually too narrow, so it needn't be nearer the real one than the gap without."], "caution": "Some of these results are doubtful; see the notes after them.", "structure": {"origin_choice": 2, "cell": {"a": 4.339, "b": 5.724, "c": 8.865}, "sites": [["Cm", "2a", 0.25, 0.25, 0.1324], ["Se", "2b", 0.25, 0.75, 0.0876], ["I", "2b", 0.25, 0.75, 0.6198]], "relaxed_in": "r²SCAN+rVV10", "starting_structure": "a guess, made by putting other elements into another crystal's structure, with its cell estimated from like compounds, by learned potentials and a fit to DFT's volumes"}, "values": {"magnetic_order": "antiferromagnetic", "kind_of_order_is_decided_in_this_method": true, "net_moment_μB_per_formula_unit": 0.0, "site_moments_μB": {"Cm": [6.74, -6.74]}, "with_spin_orbit": {"sizes_of_spin_moments_μB": {"Cm": 6.58}}, "without_it_on_the_same_k_points": {"sizes_of_spin_moments_μB": {"Cm": 6.74}}, "list_of_orders": [{"order": "the ground state's order (spins opposed in half of the Cm–Cm pairs at 4.29 Å, all at 4.34 Å, all at 5.73 Å and half at 7.44 Å)", "energy_meV_per_magnetic_atom": -11.0}, {"order": "spins opposed in all of the Cm–Cm pairs at 4.29 Å, none at 4.34 Å, none at 5.73 Å and all at 7.44 Å", "energy_meV_per_magnetic_atom": -10.6}, {"order": "spins opposed in all of the Cm–Cm pairs at 4.29 Å, none at 4.34 Å, none at 5.73 Å and none at 7.44 Å", "energy_meV_per_magnetic_atom": -10.6}, {"order": "spins opposed in half of the Cm–Cm pairs at 4.29 Å, all at 4.34 Å, none at 5.73 Å and half at 7.44 Å", "energy_meV_per_magnetic_atom": -9.4}, {"order": "parallel spins", "energy_meV_per_magnetic_atom": 0}]}, "ground_state": {"method": "r²SCAN+rVV10", "program": "dft", "energy_above_hull_meV_per_atom": 26}, "notes_on_the_results": {"notes": ["By their coarse meshes of k-points, the list's energies can be several meV off.", "Spins are opposed in half of the Cm–Cm pairs at 4.29 Å and in all at 4.34 Å. The spins form alternating (110) layers, 3.5 Å apart. The pairs that Se bridges at over 140° are Cm–Se–Cm at 5.72 Å (164°), all opposed.", "This is the lowest state found from 12 collinear starts. The list's distances and energies, per Cm, are from rougher runs with fewer k-points, on the structure relaxed from parallel spins. With the two compared states relaxed and with the full k-points, this state lies 11.0 meV per Cm below parallel spins. The list leaves out further states, from −7.9 up."]}}